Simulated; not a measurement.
{"formula": "Fr3PaTe4", "space_group": "Cmmm", "property": "electric field gradients and quadrupole couplings", "method": {"name": "r²SCAN+rVV10", "program": "dft", "known_error": "In our tests on 74 crystals, 83 quadrupole couplings of various elements lay typically 10% from the measured ones, and within 25% four times in five, though small ones can be far off."}, "notes": ["The gradients are for atoms at rest. Vzz is the tensor's principal value of largest size. A site's number counts its element's sites in the structure's order.", "Spin–orbit coupling is left out, which can move the gradients at and beside Pa and Te. In our tests it moved some heavy elements' by next to nothing, and Bi's in Bi₂Se₃ by over half.", "We haven't compared a gradient at Fr1 and Fr2 with measurement, so the known error doesn't cover it.", "The remaining notes are on the crystal's structure and ground state.", "Nearly all the compounds of Fr from which the hull is built are copies of like elements' compounds, so a missing competing phase is likelier than usual.", "Few compounds of Pa have been made, so a missing competing phase is likelier than usual.", "The ground state's two gaps alone don't show whether spin–orbit coupling has inverted the bands.", "Without spin–orbit coupling, a narrow gap in r²SCAN+rVV10 of a compound of Sb, Te, Hg or Tl can be too wide as well as too narrow.", "With spin–orbit coupling a gap in r²SCAN+rVV10 is usually too narrow, unless the bands are inverted, so it needn't be nearer the real one than the gap without."], "structure": {"cell": {"a": 10.972, "b": 14.93, "c": 4.729}, "sites": [["Fr", "2a", 0, 0, 0], ["Fr", "4f", 0.25, 0.25, 0.5], ["Pa", "2b", 0.5, 0, 0], ["Te", "4h", 0.314, 0, 0.5], ["Te", "4i", 0, 0.3052, 0]], "relaxed_in": "r²SCAN+rVV10", "starting_structure": "a guess, made by putting other elements into another crystal's structure, with its cell estimated from like compounds, by learned potentials and a fit to DFT's volumes"}, "values": {"sites": {"Fr1": {"Vzz_1e21_V_per_m2": -15.7, "asymmetry": 0.5, "Vzz_axis": "along a"}, "Fr2": {"Vzz_1e21_V_per_m2": -23.1, "asymmetry": 0.42, "Vzz_axis": "at 44° to its shortest bond (to Te)"}, "Pa": {"Vzz_1e21_V_per_m2": null}, "Te1": {"Vzz_1e21_V_per_m2": -14.5, "asymmetry": 0.02}, "Te2": {"Vzz_1e21_V_per_m2": -3.78, "asymmetry": 0.52}}}, "ground_state": {"method": "r²SCAN+rVV10", "program": "dft", "energy_above_hull_meV_per_atom": 26, "magnetic_order": "none"}, "notes_on_the_results": {"notes": ["In 10²¹ V/m², Vzz comes out as −32.7 (asymmetry 0.56) at Pa. That isn't given as a value, since the f shell may be partly filled, and this calculation can't be relied on for which of its orbitals are filled."]}, "run_times": {"this_property": ["r²SCAN+rVV10 single point with electric field gradients (8 atoms, 120 k-points): 39 s on 4 vCPUs (AMD EPYC)."]}}